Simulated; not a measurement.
{"title": "Ar dissolved in RhAl, between its sites and at its vacancies", "series": ["Ar in intermetallic compounds, at vacancies", "Ar in intermetallic compounds, between the sites", "Light impurities in RhAl, at Al vacancies", "Light impurities in RhAl, at Rh vacancies", "Light impurities in RhAl, between the sites"], "method": "Plane-wave PAW DFT in VASP 6.6.1, in a neutral periodic cell of the ideal crystal, of fixed size, with no spin–orbit coupling. The supercells have no spin, though PBEsol tested the guest's main structures for a moment. The learned potentials PET-OMat-S 1.0 and PET-MAD-S 1.6 proposed structures and shaped the optimiser's steps, and give none of the values. r²SCAN relaxed them with quicker settings: a coarse 2×2×2 k-mesh, a smearing of 0.2 eV, a cutoff of 400 eV, and softer PAW datasets, some with fewer semicore shells. Those also gave the guest's force constants, by central differences with the host held still. Its final energies are single points at 500 eV, with the recommended or harder datasets, on a 5×5×5 mesh in the coarse mesh's density (Harris's energy), extrapolated from a smearing of 0.1 eV to none. For those each structure was given any symmetry that it had within 0.1 Å, and stretched to those datasets' lattice, which was relaxed at 800 eV. r²SCAN+rVV10, PBEsol and RPBE gave single points at those structures on the coarse mesh, stretched to each one's own lattice (for r²SCAN+rVV10 only to first order, by the pressure), and take r²SCAN's correction for the mesh and its force constants. Each relaxed its own gases and elements.", "search": "Each potential relaxed the guest from starts all over the crystal and within 2.8 Å of each vacancy, and shook the lowest forms. Forms with a neighbour of another element in the vacancy, and the guest at that neighbour's site, were also sought. r²SCAN screened the unlike low ones by single points, and relaxed the likeliest. A lower form can be missed, and the guest meets no other defect or guest. Twenty random cases were searched again, harder and from another seed but with the same potentials. They gave no lower interstitial, and one trap that was 0.04 eV lower. ", "definitions": "A solution energy is that of putting one guest atom in the crystal, in the lowest form found, and is positive where that costs energy. It's static unless it has the zero-point energies, of the guest and the gas alone. At a vacancy the guest may take the empty site or lie beside it, and the removed atom joins its own pure element (face-centred cubic Al; face-centred cubic Rh), so those energies are lower in a crystal that is poor in that element, and the sites are not for one equilibrium. A binding energy is that gained when an interstitial guest meets a vacancy that is already there. A solubility is the guests per host atom in equilibrium with 1 bar of each named gas, for an ideal gas and guests that don't meet. Above about −2 it only says how far the guest's activity must fall for the solution to be dilute, and any compound that the guest forms with the host would cap it. Values at a temperature count the guest's own harmonic vibrations and its equivalent places, but not the host's vibrations, expansion, melting or changes of phase, which can be worth a decade or two. A relaxation volume is the defect's swelling of the crystal at a fixed shape: the rise in the cell's pressure times its volume, over the bulk modulus for an even scaling of the perfect crystal. A free crystal's can differ much where the crystal is anisotropic or its atoms shift under pressure, and a small one even in sign. The strain energy is roughly what the even swelling would release, and hasn't been taken off.", "known_errors": "We found no sound measurement for this sort of guest and host, so these values are unchecked. In tests, a still finer mesh moved solution and binding energies by up to 0.07 eV (6%) in eight cases, harder datasets at 600 eV by up to 0.04 eV (1%) in six, and a self-consistent density moved five solution energies by up to 0.03 eV (1%). Seventeen metals' vacancies were within 3% of a second program's. The fine mesh's own correction can be 0.6 eV (20 to 60%), so the other methods, which borrow it, aren't wholly independent. The cell's size wasn't tested. Relaxation volumes come from the coarse mesh, and were up to 12% off for five interstitials, and probably about 20% for copper's vacancy, though one doubtful test gave 50%.", "doubts": ["Some of these results are doubtful; see the notes after them."], "host": {"name": "RhAl", "structure": "CsCl type", "space_group": "Pm-3m (221)", "r²SCAN lattice constants, Å": [2.979, 2.979, 2.979], "r²SCAN bulk modulus, under a uniform stretch with no relaxation, GPa": 214, "supercell": "108 sites, about 13 Å or more from their images", "formation energy, eV per atom": {"r²SCAN": -1.17, "r²SCAN+rVV10": -1.16, "PBEsol": -1.09, "RPBE": -1.07}, "r²SCAN mean Bader charges, e": {"Rh": -2.08, "Al": 2.08}}, "forms": {"as an interstitial": {"solution energy, eV": {"from Ar gas": {"static": {"r²SCAN": 13.38, "r²SCAN+rVV10": 13.34, "PBEsol": 12.59, "RPBE": 12.82}, "with zero-point energies": {"r²SCAN": 13.43, "r²SCAN+rVV10": 13.39, "PBEsol": 12.65, "RPBE": 12.88}}}, "agreement": "r²SCAN, r²SCAN+rVV10, PBEsol and RPBE put the static solution energy from Ar gas from 12.59 to 13.38 eV, a spread of 6% of r²SCAN's value.", "log₁₀ of the solubility in this form": {"under Ar": {"100 °C": {"r²SCAN": -187.4, "r²SCAN+rVV10": -186.9, "PBEsol": -176.8, "RPBE": -180.0}, "400 °C": {"r²SCAN": -106.7, "r²SCAN+rVV10": -106.4, "PBEsol": -100.8, "RPBE": -102.6}, "800 °C": {"r²SCAN": -69.3, "r²SCAN+rVV10": -69.1, "PBEsol": -65.6, "RPBE": -66.7}}}, "r²SCAN's lowest form": {"form": "The guest lies 1.62 Å from the nearest site, which is one of Al.", "guest's nearest atoms' distances, Å": {"Al": [2.17, 2.17], "Rh": [2.23, 2.23, 2.74, 2.74]}, "guest's Bader charge, e": -0.46, "guest's Bader volume, Å³": 13.2, "quanta of the guest's vibrations, meV": [35, 38, 41], "relaxation volume, Å³": 30.1, "strain energy of the fixed cell, eV": 0.42, "atoms around the guest (x y z from it, Å)": "Al 0.89 1.98 0.00; Al 0.89 -1.98 0.00; Rh -1.11 0.00 1.93; Rh -1.11 0.00 -1.93; Rh 2.27 0.00 -1.54; Rh 2.27 0.00 1.54; Al -2.42 -1.49 0.00; Al -2.42 1.49 0.00; Al 0.65 -1.47 3.00; Al 0.65 1.47 -3.00; Al 0.65 -1.47 -3.00; Al 0.65 1.47 3.00; Rh -0.85 -2.96 -1.50; Rh -0.85 -2.96 1.50; Rh -0.85 2.96 -1.50; Rh -0.85 2.96 1.50"}}, "at the Al vacancy": {"lone vacancy's formation energy, eV": {"r²SCAN": 2.05, "r²SCAN+rVV10": 2.14, "PBEsol": 2.15, "RPBE": 1.8}, "solution energy, with the making of the vacancy, eV": {"from Ar gas": {"static": {"r²SCAN": 8.37, "r²SCAN+rVV10": 8.26, "PBEsol": 7.78, "RPBE": 8.05}, "with zero-point energies": {"r²SCAN": 8.42, "r²SCAN+rVV10": 8.31, "PBEsol": 7.83, "RPBE": 8.1}}}, "binding energy, eV": {"static": {"r²SCAN": 7.06, "r²SCAN+rVV10": 7.21, "PBEsol": 6.96, "RPBE": 6.58}, "with zero-point energies": {"r²SCAN": 7.07, "r²SCAN+rVV10": 7.22, "PBEsol": 6.97, "RPBE": 6.59}}, "agreement": "r²SCAN, r²SCAN+rVV10, PBEsol and RPBE put the static binding energy from 6.58 to 7.21 eV, a spread of 9% of r²SCAN's value.", "log₁₀ of the vacancies per host atom that would trap half of the guests": {"100 °C": {"r²SCAN": -94.8, "r²SCAN+rVV10": -96.9, "PBEsol": -93.5, "RPBE": -88.3}, "400 °C": {"r²SCAN": -52.3, "r²SCAN+rVV10": -53.5, "PBEsol": -51.6, "RPBE": -48.7}, "800 °C": {"r²SCAN": -32.6, "r²SCAN+rVV10": -33.4, "PBEsol": -32.2, "RPBE": -30.4}}, "in r²SCAN": {"form": "The guest is on a site of Al, 0.0 Å from its centre.", "guest's nearest atoms' distances, Å": {"Rh": [2.72, 2.72, 2.72, 2.72, 2.72, 2.72, 2.72, 2.72], "Al": [3.0, 3.0, 3.0, 3.0, 3.0, 3.0]}, "guest's Bader charge, e": -0.17, "guest's Bader volume, Å³": 13.5, "quanta of the guest's vibrations, meV": [31, 31, 31], "relaxation volume, Å³": 10.4, "strain energy of the fixed cell, eV": 0.05, "atoms around the guest (x y z from it, Å)": "Rh 1.57 -1.57 -1.57; Rh -1.57 1.57 -1.57; Rh 1.57 1.57 1.57; Rh -1.57 -1.57 -1.57; Rh 1.57 -1.57 1.57; Rh -1.57 1.57 1.57; Rh -1.57 -1.57 1.57; Rh 1.57 1.57 -1.57; Al 0.00 -3.00 0.00; Al 0.00 0.00 3.00; Al -3.00 0.00 0.00; Al 0.00 0.00 -3.00; Al 3.00 0.00 0.00; Al 0.00 3.00 0.00"}}, "at the Rh vacancy": {"lone vacancy's formation energy, eV": {"r²SCAN": 1.96, "r²SCAN+rVV10": 2.02, "PBEsol": 1.9, "RPBE": 1.78}, "solution energy, with the making of the vacancy, eV": {"from Ar gas": {"static": {"r²SCAN": 9.15, "r²SCAN+rVV10": 9.03, "PBEsol": 8.34, "RPBE": 8.75}, "with zero-point energies": {"r²SCAN": 9.19, "r²SCAN+rVV10": 9.07, "PBEsol": 8.38, "RPBE": 8.79}}}, "binding energy, eV": {"static": {"r²SCAN": 6.19, "r²SCAN+rVV10": 6.32, "PBEsol": 6.15, "RPBE": 5.85}, "with zero-point energies": {"r²SCAN": 6.21, "r²SCAN+rVV10": 6.34, "PBEsol": 6.16, "RPBE": 5.87}}, "agreement": "r²SCAN, r²SCAN+rVV10, PBEsol and RPBE put the static binding energy from 5.85 to 6.32 eV, a spread of 8% of r²SCAN's value.", "log₁₀ of the vacancies per host atom that would trap half of the guests": {"100 °C": {"r²SCAN": -83.3, "r²SCAN+rVV10": -85.1, "PBEsol": -82.7, "RPBE": -78.8}, "400 °C": {"r²SCAN": -46.0, "r²SCAN+rVV10": -47.1, "PBEsol": -45.7, "RPBE": -43.5}, "800 °C": {"r²SCAN": -28.8, "r²SCAN+rVV10": -29.4, "PBEsol": -28.6, "RPBE": -27.2}}, "in r²SCAN": {"form": "The guest is on a site of Rh, 0.0 Å from its centre.", "guest's nearest atoms' distances, Å": {"Al": [2.68, 2.68, 2.68, 2.68, 2.68, 2.68, 2.68, 2.68], "Rh": [3.06, 3.06, 3.06, 3.06, 3.06, 3.06]}, "guest's Bader charge, e": -0.4, "guest's Bader volume, Å³": 15.2, "quanta of the guest's vibrations, meV": [26, 26, 26], "relaxation volume, Å³": 11.9, "strain energy of the fixed cell, eV": 0.07, "atoms around the guest (x y z from it, Å)": "Al -1.55 1.55 1.55; Al 1.55 -1.55 1.55; Al -1.55 -1.55 -1.55; Al -1.55 -1.55 1.55; Al 1.55 1.55 -1.55; Al 1.55 1.55 1.55; Al -1.55 1.55 -1.55; Al 1.55 -1.55 -1.55; Rh 0.00 0.00 3.06; Rh -3.06 0.00 0.00; Rh 0.00 -3.06 0.00; Rh 0.00 3.06 0.00; Rh 0.00 0.00 -3.06; Rh 3.06 0.00 0.00"}}}, "notes_on_the_results": {"doubts": ["The fixed cell holds 0.42 eV of strain with the lowest interstitial, and in a larger one its energy would probably be lower by half of that or more."]}, "run_times": ["a perfect crystal, relaxed in r²SCAN in VASP, 4 runs (1 to 2 atoms): 44 to 87 s each on 32 vCPUs (AMD EPYC, Intel Xeon).", "a perfect crystal, relaxed in PBEsol in VASP, 3 runs (1 to 2 atoms): 27 to 45 s each on 32 vCPUs (AMD EPYC).", "a perfect crystal, relaxed in RPBE in VASP, 3 runs (1 to 2 atoms): 27 to 59 s each on 32 vCPUs (AMD EPYC).", "a perfect crystal, relaxed in r²SCAN+rVV10 in VASP, 3 runs (1 to 2 atoms): 52 to 92 s each on 32 vCPUs (AMD EPYC).", "a reference gas, relaxed in r²SCAN in VASP, with its vibrations (1 atoms): 55 s on 16 vCPUs (AMD EPYC).", "a reference gas, relaxed in PBEsol in VASP, with its vibrations (1 atoms): 25 s on 16 vCPUs (Intel Xeon).", "a reference gas, relaxed in RPBE in VASP, with its vibrations (1 atoms): 31 s on 16 vCPUs (AMD EPYC).", "a reference gas, relaxed in r²SCAN+rVV10 in VASP, with its vibrations (1 atoms): 80 s on 16 vCPUs (Intel Xeon).", "single points in r²SCAN and r²SCAN+rVV10 in VASP, with Bader charges by critic2, and r²SCAN's levels on the fine mesh, 9 runs (107 to 109 atoms): 1,843 to 5,176 s each on 32 vCPUs (AMD EPYC, Intel Xeon).", "a PBEsol single point in VASP, on the coarse mesh, 9 runs (107 to 109 atoms): 612 to 1,017 s each on 16 vCPUs (AMD EPYC, Intel Xeon).", "a RPBE single point in VASP, on the coarse mesh, 9 runs (107 to 109 atoms): 610 to 1,680 s each on 16 vCPUs (AMD EPYC, Intel Xeon).", "a search for forms and paths with the learned potential PET-OMat-S 1.0, which only proposes structures (109 atoms): 536 s on 8 vCPUs (AMD EPYC).", "a search for forms and paths with the learned potential PET-MAD-S 1.6, which only proposes structures (109 atoms): 348 s on 8 vCPUs (Intel Xeon).", "the choice of the next runs, with any further paths from the learned potential PET-OMat-S 1.0, 10 runs: 3 to 65 s each on 4 vCPUs (AMD EPYC, Intel Xeon).", "a r²SCAN single point in VASP, to screen a proposed structure, 25 runs (107 to 109 atoms): 368 to 933 s each on 16 vCPUs (AMD EPYC, Intel Xeon).", "a r²SCAN relaxation in VASP, with the guest's force constants, 6 runs (108 to 109 atoms): 1,357 to 4,229 s each on 32 vCPUs (AMD EPYC, Intel Xeon).", "a r²SCAN search for a saddle in VASP, with the guest's force constants and a descent to its ends, 4 runs (109 atoms): 1,776 to 3,590 s each on 32 vCPUs (AMD EPYC, Intel Xeon).", "PBEsol single points in VASP, with and without spin, 4 runs (108 to 109 atoms): 1,006 to 1,145 s each on 16 vCPUs (AMD EPYC, Intel Xeon).", "a search for single sites' forms with the learned potential PET-MAD-S 1.6, which only proposes structures, 2 runs (107 atoms): 207 to 597 s each on 4 vCPUs (AMD EPYC).", "a search for single sites' forms with the learned potential PET-OMat-S 1.0, which only proposes structures, 2 runs (107 atoms): 274 to 475 s each on 4 vCPUs (AMD EPYC).", "a r²SCAN relaxation in VASP, 2 runs (107 atoms): 581 to 623 s each on 32 vCPUs (AMD EPYC, Intel Xeon).", "a search for the guest's forms at a vacancy with the learned potential PET-OMat-S 1.0, which only proposes structures, 4 runs (108 atoms): 60 to 96 s each on 8 vCPUs (AMD EPYC, Intel Xeon).", "a search for the guest's forms at a vacancy with the learned potential PET-MAD-S 1.6, which only proposes structures, 2 runs (108 atoms): 121 to 166 s each on 8 vCPUs (AMD EPYC, Intel Xeon)."]}